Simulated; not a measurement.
{"formula": "MgCu2Al", "space_group": "P6_3/mmc", "property": "orbital make-up of the electronic states", "method": {"name": "r²SCAN, with Löwdin's projections of the states", "program": "our DFT code", "known_error": "In our tests on 61 crystals, our DFT code and VASP agreed within 0.05 eV on a centre and 1 point on a share nine times in ten, but another choice of orbitals often changes a share by 10 to 60% of itself, and typically moves a centre by 0.1 eV, or by 0.3 for an early metal's d and 0.7 for a metal's p."}, "notes": ["Our DFT code projects the states on free atoms' orbitals, made orthogonal by Löwdin's method, and our own script averages over energy, so counts and shares are approximate.", "A shell's centre is the mean energy of the middle 80% of its filled states, over all its element's atoms, and its marks are the means around their 10% and 90% points. Its count includes its share of the bonds, so a formally empty shell has one too.", "Energies are from the Fermi level, and states are counted down to −12 eV, or −17 for Al 3p. A shell may have gaps between its marks, so its centre is a mean and needn't be a level. Weight in a distant band can pull a mark far out, and the centre too.", "Densities of states are of both spins, and are converged to about 5%, except beside narrow peaks and in dips. Those at the Fermi level are averaged over about 0.1 eV, so beside a steep edge they take in its tail."], "caution": "Some of these results are doubtful; see the notes after them.", "structure": {"cell": {"a": 4.154, "c": 7.872}, "sites": [["Mg", "2c", "1/3", "2/3", 0.25], ["Cu", "4f", "1/3", "2/3", 0.5824], ["Al", "2a", 0, 0, 0]], "relaxed_in": "r²SCAN", "starting_structure": "a guess, made by putting other elements into a known structure and scaling its cell"}, "values": {"filled_shells": {"Cu 3d": {"electrons_per_atom": 9.8, "centre_eV": -3.5, "lower_mark_eV": -4.4, "upper_mark_eV": -2.6}, "Al 3p": {"electrons_per_atom": 2.9, "centre_eV": -3.2, "lower_mark_eV": -6.5, "upper_mark_eV": -0.5}}, "states_at_the_fermi_level_per_eV_per_atom": 0.25, "mean_states_per_eV_per_atom_in_ranges_from_the_fermi_level": {"−1.5 to 0 eV": 0.37, "−0.3 to 0 eV": 0.28, "0 to 0.3 eV": 0.23, "0 to 1.5 eV": 0.21}, "shares_at_the_fermi_level_percent": {"Al 3p": 47, "Cu 3d": 14, "the rest": 40}, "states_at_the_fermi_level_per_eV_per_atom_of_its_element": {"Cu 3d": 0.068, "Al 3p": 0.46}}, "ground_state": {"method": "r²SCAN", "program": "our DFT code", "energy_above_hull_meV_per_atom": 46, "magnetic_order": "none"}, "notes_on_the_results": {"notes": ["Within 1.5 eV of the Fermi level the density of states, per eV and atom and averaged over about 0.1 eV, is highest (0.41) at −1.05 eV. Within 1.5 eV of the Fermi level it is lowest (0.16) at +0.95 eV.", "The rest of the states lies in shells that aren't named, such as most elements' outer s, or in no orbital, as between the atoms. At the Fermi level it is so large that the named shells are a poor description. Most metals' empty p shells aren't projected on, so their neighbours' counts and shares take in part of that weight.", "The remaining notes are on the crystal's structure and ground state.", "The crystal's relaxation moved far from the starting structure."]}, "run_times": {"this_property": ["Our DFT code, r²SCAN single point with density of states (8 atoms, 500 k-points, 2,916-point k-mesh for the density of states): 59 s on 4 vCPUs (Intel Xeon)."]}}